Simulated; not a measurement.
{"material": "P4/nmm LaCuOS(102) on F-43m CdTe(110)", "family": "junctions of semiconductors and insulators", "design": {"substrate": "CdTe", "film": "LaCuOS", "fit": 1}, "method": "One abrupt interface between two stoichiometric slabs in vacuum, at 0 K, with the film strained to the substrate. Indices are on the axes of each space group's standard setting. Each crystal was relaxed beforehand in r²SCAN+rVV10 in VASP. The learned potential PET-MAD ranked its faces and endings, and with D3 chose the arrangement, and but for magnetic metals and some other magnets set the film's thinning and inner displacements and each slab's far face, which DFT holds as they are. r²SCAN+rVV10 in our DFT code (PAW, 480 eV, dipole correction) relaxed up to 6 Å on each side of the interface, and the same atoms of each slab alone, for up to three pairs of endings. The values are those of the pair with the highest work of separation less the cost of its two cuts, which is the potential's less what the bare slabs gain in DFT. Band edges are those of the unstrained bulk crystals in HSE06, plus any spin–orbit shift from r²SCAN in VASP, lined up by the atoms' potentials in each slab's middle, and followed to the interface along any field there.", "check_against_measurements": {"summary": "The valence offsets were compared with published measurements on 103 pairs, whatever face was measured, and the conduction offsets on 40, many of them derived from measured gaps. They were 0.91 and 0.93 eV off (root mean square). Half of the valence offsets were within 0.38 eV, but 19 missed by over 1 eV, and the worst by 3.9 eV. Sorted afterwards, those with a face that is said to be made neutral by a partly filled plane, or with a warning of a field, did no better than predicting no change, and those with a gap of over 6 eV were about 1.2 eV off. The work and the dipole are unchecked. About a fifth of the library was added after this comparison: most of its magnets, ordered alloys and semimetals, every crystal of over 24 atoms, and those with Pr, Nd or a noble gas.", "properties": {"valence offset": {"bar": "missed, with a mean error in a change of 0.92 eV, against a bar of 0.35 and 1.76 for predicting no change", "least_change_taken_as_resolved": "0.95 eV"}, "conduction offset": {"bar": "missed, with a mean error in a change of 0.70 eV, against a bar of 0.35 and 1.42 for predicting no change", "least_change_taken_as_resolved": "0.95 eV"}}}, "known_limit": "Our DFT code often warns that a k-mesh, which is shifted off Γ, lacks the crystal's symmetry. For 107 bulk crystals with that warning, the HSE06 gaps were within 0.1 eV of VASP's. Its effect on the slabs is untested.", "warnings": ["Nothing tests how far the two crystals would react in time, or whether this interface could be grown. Other faces, endings or oxygen contents can give very different values."], "substrate": {"formula": "CdTe", "space_group": "F-43m", "lattice_lengths_A": [6.527, 6.527, 6.527], "face": "(110)", "cells_in_the_ending": 1, "outer_planes_before_relaxing": "CdTe, CdTe at 2.3 Å", "on_the_relaxed_bare_face": "each element's outermost atom lies at a depth of 0.0 Å for Te and 0.8 Å for Cd", "hse06_gap_eV": 1.29, "r2scan_rvv10_gap_without_spin_orbit_coupling_eV": 1.17, "spin_orbit_coupling_included": true, "bare_ionisation_energy_eV": 5.45, "bare_electron_affinity_eV": 4.16}, "film": {"formula": "LaCuOS", "space_group": "P4/nmm", "lattice_lengths_A": [3.965, 3.965, 8.464], "face": "(102)", "cells_in_the_ending": 1, "outer_planes_before_relaxing": "CuO, LaS at 0.6 Å, LaS at 0.9 Å, CuO at 1.4 Å", "on_the_relaxed_bare_face": "each element's outermost atom lies at a depth of 0.0 Å for O, 0.6 Å for Cu, 0.6 Å for S and 0.7 Å for La", "note": "The lattice lengths are the unstrained crystal's, and the bare levels the strained film's.", "hse06_gap_eV": 2.86, "r2scan_rvv10_gap_without_spin_orbit_coupling_eV": 1.91, "spin_orbit_coupling_included": true, "bare_ionisation_energy_eV": 4.6, "bare_electron_affinity_eV": 1.74}, "fit": "2 cells of LaCuOS(102) on 3 of CdTe(110), with [010] along [1-1-2], in 90.4 Å² and 172 atoms; the film is strained by +0.8% and −2.5% in the plane and +0.9% along its normal", "values": {"valence_offset_eV": 0.39, "conduction_offset_eV": 1.95, "work_of_separation_J_per_m2": 0.38, "shortest_distance_across_A": 2.27, "interface_dipole_eV": -0.46, "alignment": "staggered (type II), with the lower conduction edge in CdTe and the higher valence edge in LaCuOS"}, "standard_errors": {}, "definitions": {"valence_offset_eV": "The film's valence edge less the substrate's.", "conduction_offset_eV": "The film's conduction edge less the substrate's.", "work_of_separation_J_per_m2": "The energy to part the interface into two relaxed slabs, with the film still strained.", "shortest_distance_across_A": "The shortest distance between an atom of the substrate and one of the film.", "interface_dipole_eV": "How far joining raises the film's levels against the substrate's, from where a common vacuum level puts them."}, "search": ["the learned potential PET-MAD, with D3's dispersion, relaxed 32 placings, and has a work of separation of 0.45 J/m² for this one", "CdTe ends, before relaxing and in one cell of its face, in CdTe, CdTe at 2.3 Å", "LaCuOS ends, before relaxing and in one cell of its face, in CuO, LaS at 0.6 Å, LaS at 0.9 Å, CuO at 1.4 Å"], "other_endings": [], "bonding": "shortest distance across 2.27 Å (O–Cd, the film's atom first); contacts within 1.17 times their covalent radii and 0.7 Å of both atoms' shortest: O–Cd 1.1 per nm² at 2.27 Å, Cu–Te 1.1 per nm² at 2.75 Å, La–Te 2.2 per nm² at 3.34–3.39 Å", "structure": {"cell_A": [[4.615, 6.527, 0.0], [-9.23, 6.527, 0.0], [0.0, 0.0, 56.0]], "symbols": "Cd Te Cd Te Cd Te Cd Te Cd Te Cd Te Cd Te Cd Te Cd Te Cd Te Cd Te Cd Te Cd Te Cd Te Cd Te Cd Te Cd Te Cd Te Cd Te Cd Te Cd Te Cd Te Cd Te Cd Te Cd Te Cd Te Cd Te Cd Te Cd Te Cd Te Cu O S La La S Cu O Cu O S La La S Cu O Cu O S La La S Cu O Cu O S La La S Cu O Cu O S La La S Cu O Cu O S La La S Cu O Cu O S La La S Cu O Cu O S La La S Cu O Cu O S La La S Cu O Cu O S La La S Cu O Cu O S La La S Cu O Cu O S La La S Cu O Cu O S La La S Cu O Cu O S La La S Cu O", "substrate_atoms": 60, "positions_from_the_learned_potential_A": [[-2.31, 10.26, 7.58], [-4.62, 11.57, 6.77], [-4.62, 6.46, 9.19], [-2.31, 8.11, 9.32], [-2.31, 9.79, 11.58], [-4.62, 11.42, 11.58], [-4.62, 13.05, 13.89], [-2.31, 8.16, 13.89], [-2.31, 9.79, 16.2], [-4.62, 11.42, 16.2], [-4.62, 6.53, 18.51], [-2.31, 8.16, 18.51], [-2.31, 9.79, 20.82], [-4.62, 11.42, 20.82], [-4.62, 6.53, 23.12], [-2.31, 8.16, 23.12], [-2.37, 9.76, 25.4], [-4.68, 11.33, 25.38], [-4.82, 6.85, 26.92], [-2.54, 8.22, 27.75], [2.3, 3.73, 7.58], [-0.0, 5.04, 6.77], [-4.62, 12.99, 9.19], [-6.93, 8.11, 9.32], [2.31, 3.26, 11.58], [0.0, 4.9, 11.58], [0.0, 6.53, 13.89], [-6.92, 8.16, 13.89], [2.31, 3.26, 16.2], [0.0, 4.9, 16.2], [0.0, 0.0, 18.51], [-6.92, 8.16, 18.51], [-6.92, 9.79, 20.82], [0.0, 4.9, 20.82], [0.0, 0.0, 23.12], [-6.92, 8.16, 23.12], [2.15, 3.27, 25.45], [0.05, 5.14, 25.63], [0.04, 0.24, 27.28], [-6.95, 8.24, 27.87], [-2.31, 3.73, 7.58], [-4.62, 5.04, 6.77], [-0.0, 6.46, 9.19], [2.3, 8.11, 9.32], [-2.31, 3.26, 11.58], [-4.62, 4.9, 11.58], [-4.62, 6.53, 13.89], [2.31, 8.16, 13.89], [-2.31, 3.26, 16.2], [-4.62, 4.9, 16.2], [0.0, 6.53, 18.51], [2.31, 8.16, 18.51], [-2.31, 3.26, 20.82], [-4.62, 4.9, 20.82], [0.0, 6.53, 23.12], [2.31, 8.16, 23.12], [-2.08, 3.37, 25.31], [-4.6, 4.71, 25.29], [0.04, 7.13, 27.79], [-2.13, 1.87, 27.66], [-1.19, 6.16, 48.64], [-5.91, 9.49, 49.23], [0.66, 4.85, 48.61], [-4.11, 8.22, 48.51], [-5.51, 11.66, 48.45], [-0.93, 8.42, 48.36], [1.04, 7.03, 47.61], [-3.7, 10.38, 47.73], [0.87, 4.7, 46.28], [-3.78, 7.99, 46.26], [-6.49, 9.91, 45.74], [-1.92, 6.67, 45.65], [-3.37, 10.15, 45.38], [1.23, 6.9, 45.27], [3.11, 5.57, 44.81], [-1.53, 8.84, 44.81], [-6.22, 9.72, 43.38], [-1.59, 6.44, 43.36], [-4.34, 8.38, 42.83], [0.25, 5.14, 42.76], [-1.19, 8.6, 42.5], [3.4, 5.36, 42.43], [-3.95, 10.56, 41.88], [0.65, 7.3, 41.9], [-4.06, 8.19, 40.46], [0.56, 4.92, 40.44], [-2.19, 6.86, 39.91], [2.4, 3.62, 39.84], [0.97, 7.07, 39.58], [-3.67, 10.36, 39.51], [-1.8, 9.03, 38.96], [2.81, 5.78, 38.99], [-1.91, 6.67, 37.54], [-6.51, 9.92, 37.52], [-0.03, 5.33, 36.99], [-4.67, 8.62, 36.92], [3.13, 5.55, 36.67], [-1.52, 8.84, 36.59], [0.36, 7.51, 36.05], [-4.27, 10.78, 36.07], [0.27, 5.15, 34.62], [-4.33, 8.37, 34.62], [2.15, 3.81, 34.17], [-2.5, 7.08, 34.05], [-3.93, 10.54, 33.78], [0.64, 7.32, 33.67], [2.53, 6.0, 33.13], [-2.07, 9.24, 33.18], [2.38, 3.63, 31.82], [-2.15, 6.85, 31.72], [-4.91, 8.82, 31.23], [-0.33, 5.5, 31.14], [-1.76, 8.98, 30.89], [2.75, 5.81, 30.81], [-4.61, 11.04, 30.76], [0.05, 7.57, 30.1], [-3.5, 2.9, 48.64], [-8.22, 6.23, 49.23], [-1.65, 1.59, 48.61], [-6.42, 4.96, 48.51], [-7.82, 8.39, 48.45], [-3.24, 5.16, 48.36], [-1.27, 3.77, 47.61], [-6.01, 7.12, 47.73], [-1.44, 1.44, 46.28], [-6.09, 4.72, 46.26], [-8.79, 6.64, 45.74], [-4.23, 3.41, 45.65], [-5.68, 6.88, 45.38], [-1.08, 3.63, 45.27], [0.81, 2.3, 44.81], [-3.84, 5.58, 44.81], [-8.53, 6.45, 43.38], [-3.9, 3.18, 43.36], [-6.65, 5.12, 42.83], [-2.06, 1.88, 42.76], [-3.49, 5.33, 42.5], [1.09, 2.1, 42.43], [-6.26, 7.3, 41.88], [-1.66, 4.04, 41.9], [-6.37, 4.93, 40.46], [-1.75, 1.65, 40.44], [-4.49, 3.6, 39.91], [0.1, 0.36, 39.84], [-1.34, 3.81, 39.58], [-5.98, 7.1, 39.51], [-4.1, 5.77, 38.96], [0.5, 2.51, 38.99], [-4.22, 3.4, 37.54], [-8.82, 6.65, 37.52], [-2.34, 2.07, 36.99], [-6.98, 5.36, 36.92], [0.82, 2.28, 36.67], [-3.83, 5.57, 36.59], [-1.95, 4.25, 36.05], [-6.57, 7.52, 36.07], [-2.05, 1.86, 34.61], [-6.62, 5.12, 34.61], [-0.16, 0.51, 34.16], [-4.79, 3.81, 34.0], [-6.25, 7.29, 33.75], [-1.69, 4.06, 33.71], [0.18, 2.72, 33.25], [-4.39, 5.96, 33.13], [0.08, 0.39, 31.78], [-4.45, 3.55, 31.61], [-7.21, 5.55, 31.08], [-2.6, 2.3, 30.89], [-4.01, 5.75, 30.87], [0.41, 2.58, 30.95], [-6.91, 7.82, 30.54], [-2.19, 4.49, 30.27]], "relaxed_positions_A": [[-2.31, 10.26, 7.58], [-4.62, 11.57, 6.77], [-4.62, 6.46, 9.19], [-2.31, 8.11, 9.32], [-2.31, 9.79, 11.58], [-4.62, 11.42, 11.58], [-4.62, 13.05, 13.89], [-2.31, 8.16, 13.89], [-2.31, 9.79, 16.2], [-4.62, 11.42, 16.2], [-4.62, 6.53, 18.51], [-2.31, 8.16, 18.51], [-2.31, 9.79, 20.82], [-4.62, 11.42, 20.82], [-4.62, 6.53, 23.12], [-2.31, 8.16, 23.12], [-2.38, 9.78, 25.41], [-4.7, 11.34, 25.37], [-4.84, 6.9, 26.87], [-2.55, 8.22, 27.72], [2.3, 3.73, 7.58], [-0.0, 5.04, 6.77], [-4.62, 12.99, 9.19], [-6.93, 8.11, 9.32], [2.31, 3.26, 11.58], [0.0, 4.9, 11.58], [0.0, 6.53, 13.89], [-6.92, 8.16, 13.89], [2.31, 3.26, 16.2], [0.0, 4.9, 16.2], [0.0, 0.0, 18.51], [-6.92, 8.16, 18.51], [-6.92, 9.79, 20.82], [0.0, 4.9, 20.82], [0.0, 0.0, 23.12], [-6.92, 8.16, 23.12], [2.14, 3.25, 25.49], [0.06, 5.15, 25.61], [0.03, 0.22, 27.35], [-6.95, 8.25, 27.9], [-2.31, 3.73, 7.58], [-4.62, 5.04, 6.77], [-0.0, 6.46, 9.19], [2.3, 8.11, 9.32], [-2.31, 3.26, 11.58], [-4.62, 4.9, 11.58], [-4.62, 6.53, 13.89], [2.31, 8.16, 13.89], [-2.31, 3.26, 16.2], [-4.62, 4.9, 16.2], [0.0, 6.53, 18.51], [2.31, 8.16, 18.51], [-2.31, 3.26, 20.82], [-4.62, 4.9, 20.82], [0.0, 6.53, 23.12], [2.31, 8.16, 23.12], [-2.06, 3.38, 25.33], [-4.6, 4.71, 25.29], [0.05, 7.17, 27.84], [-2.12, 1.89, 27.66], [-1.19, 6.16, 48.69], [-5.91, 9.49, 49.27], [0.66, 4.85, 48.66], [-4.11, 8.21, 48.56], [-5.51, 11.65, 48.5], [-0.93, 8.42, 48.41], [1.04, 7.03, 47.65], [-3.7, 10.37, 47.78], [0.87, 4.7, 46.32], [-3.78, 7.98, 46.3], [-6.49, 9.9, 45.79], [-1.92, 6.67, 45.69], [-3.37, 10.14, 45.43], [1.23, 6.89, 45.32], [3.11, 5.56, 44.86], [-1.53, 8.84, 44.86], [-6.22, 9.71, 43.43], [-1.6, 6.44, 43.4], [-4.34, 8.38, 42.88], [0.25, 5.14, 42.8], [-1.19, 8.59, 42.55], [3.4, 5.35, 42.47], [-3.95, 10.56, 41.93], [0.65, 7.3, 41.95], [-4.07, 8.19, 40.51], [0.56, 4.91, 40.49], [-2.19, 6.85, 39.96], [2.4, 3.61, 39.89], [0.97, 7.07, 39.63], [-3.68, 10.36, 39.56], [-1.8, 9.03, 39.01], [2.81, 5.77, 39.03], [-1.91, 6.66, 37.59], [-6.51, 9.91, 37.57], [-0.03, 5.33, 37.04], [-4.67, 8.62, 36.97], [3.13, 5.54, 36.72], [-1.52, 8.83, 36.64], [0.36, 7.5, 36.09], [-4.27, 10.77, 36.12], [0.27, 5.14, 34.66], [-4.33, 8.36, 34.66], [2.14, 3.81, 34.17], [-2.49, 7.07, 34.08], [-3.93, 10.54, 33.82], [0.65, 7.29, 33.69], [2.55, 5.99, 33.1], [-2.06, 9.23, 33.2], [2.4, 3.63, 31.82], [-2.14, 6.84, 31.73], [-4.91, 8.82, 31.21], [-0.33, 5.49, 31.15], [-1.77, 8.98, 30.92], [2.75, 5.8, 30.76], [-4.61, 11.04, 30.75], [0.04, 7.57, 30.07], [-3.5, 2.89, 48.69], [-8.22, 6.23, 49.27], [-1.65, 1.58, 48.66], [-6.42, 4.95, 48.56], [-7.82, 8.39, 48.5], [-3.24, 5.15, 48.41], [-1.27, 3.76, 47.65], [-6.01, 7.11, 47.78], [-1.44, 1.44, 46.32], [-6.09, 4.72, 46.3], [-8.79, 6.64, 45.79], [-4.23, 3.4, 45.69], [-5.68, 6.88, 45.43], [-1.08, 3.63, 45.32], [0.81, 2.3, 44.86], [-3.84, 5.58, 44.86], [-8.53, 6.45, 43.43], [-3.9, 3.17, 43.4], [-6.65, 5.12, 42.88], [-2.06, 1.88, 42.8], [-3.5, 5.33, 42.55], [1.09, 2.09, 42.47], [-6.26, 7.29, 41.93], [-1.66, 4.03, 41.95], [-6.37, 4.92, 40.51], [-1.75, 1.65, 40.49], [-4.49, 3.59, 39.96], [0.1, 0.35, 39.89], [-1.34, 3.8, 39.63], [-5.98, 7.09, 39.56], [-4.1, 5.77, 39.01], [0.5, 2.51, 39.03], [-4.22, 3.4, 37.59], [-8.82, 6.65, 37.57], [-2.34, 2.07, 37.04], [-6.98, 5.35, 36.97], [0.82, 2.28, 36.72], [-3.83, 5.57, 36.64], [-1.95, 4.24, 36.09], [-6.57, 7.51, 36.12], [-2.04, 1.85, 34.65], [-6.62, 5.11, 34.64], [-0.16, 0.51, 34.16], [-4.79, 3.8, 34.04], [-6.25, 7.28, 33.8], [-1.69, 4.05, 33.74], [0.17, 2.71, 33.25], [-4.38, 5.95, 33.16], [0.08, 0.36, 31.76], [-4.45, 3.53, 31.63], [-7.21, 5.53, 31.04], [-2.6, 2.29, 30.95], [-4.03, 5.74, 30.91], [0.42, 2.56, 30.95], [-6.9, 7.79, 30.61], [-2.2, 4.47, 30.28]], "largest_force_eV_per_A": 0.042}, "run_times": ["structure search with the learned potential PET-MAD and D3 (172 atoms): 234 s on 16 vCPUs (AMD EPYC).", "r²SCAN+rVV10 potentials and edges of a bulk crystal in our DFT code, 2 runs (2 to 8 atoms): 4 s each on 16 vCPUs (AMD EPYC).", "HSE06 band edges of a bulk crystal in our DFT code, 2 runs (2 to 8 atoms): 9 s each on 16 vCPUs (AMD EPYC).", "r²SCAN+rVV10 relaxation of a slab in our DFT code, 3 runs (60 to 172 atoms): 40 to 928 s each on 16 vCPUs (AMD EPYC).", "r²SCAN+rVV10 single point of a slab in our DFT code, 3 runs (60 to 172 atoms): 71 to 410 s each on 16 vCPUs (AMD EPYC, Intel Xeon)."]}